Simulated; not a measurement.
{"formula": "Mg6Ir11B6", "space_group": "Pmmm", "property": "orbital make-up of the electronic states", "method": {"name": "r²SCAN, with Löwdin's projections of the states", "program": "our DFT code", "known_error": "In our tests on 61 crystals, our DFT code and VASP agreed within 0.05 eV on a centre and 1 point on a share nine times in ten, but another choice of orbitals often changes a share by 10 to 60% of itself, and typically moves a centre by 0.1 eV, or by 0.3 for an early metal's d and 0.7 for a metal's p."}, "notes": ["Our DFT code projects the states on free atoms' orbitals, made orthogonal by Löwdin's method, and our own script averages over energy, so counts and shares are approximate.", "A shell's centre is the mean energy of the middle 80% of its filled states, over all its element's atoms, and its marks are the means around their 10% and 90% points. Its count includes its share of the bonds, so a formally empty shell has one too.", "Energies are from the Fermi level, and states are counted down to −12 eV, or −17 for B 2p. A shell may have gaps between its marks, so its centre is a mean and needn't be a level. Weight in a distant band can pull a mark far out, and the centre too.", "Densities of states are of both spins, and are converged to about 5%, except beside narrow peaks and in dips. Those at the Fermi level are averaged over about 0.1 eV, so beside a steep edge they take in its tail.", "The rest of the states lies in shells that aren't named, such as most elements' outer s, or in no orbital, as between the atoms. Most metals' empty p shells aren't projected on, so their neighbours' counts and shares take in part of that weight.", "These states are calculated without spin–orbit coupling, which would split Ir 5d."], "values": {"filled_shells": {"Ir 5d": {"electrons_per_atom": 8.1, "centre_eV": -3.52, "lower_mark_eV": -6.7, "upper_mark_eV": -1.3}, "B 2p": {"electrons_per_atom": 2.6, "centre_eV": -5.36, "lower_mark_eV": -8.1, "upper_mark_eV": -1.7}}, "states_at_the_fermi_level_per_eV_per_atom": 0.17, "mean_states_per_eV_per_atom_in_ranges_from_the_fermi_level": {"−1.5 to 0 eV": 0.45, "−0.3 to 0 eV": 0.2, "0 to 0.3 eV": 0.15, "0 to 1.5 eV": 0.29}, "shares_at_the_fermi_level_percent": {"Ir 5d": 63, "B 2p": 11, "the rest": 26}, "states_at_the_fermi_level_per_eV_per_atom_of_its_element": {"Ir 5d": 0.22, "B 2p": 0.069}}, "structure": {"cell": {"a": 2.912, "b": 8.684, "c": 11.512}, "sites": [["Mg", "1a", 0, 0, 0], ["Mg", "1g", 0, 0.5, 0.5], ["Mg", "2m", 0, 0.3476, 0], ["Mg", "2q", 0, 0, 0.2952], ["Ir", "1d", 0.5, 0, 0.5], ["Ir", "2t", 0.5, 0.5, 0.1914], ["Ir", "4v", 0.5, 0.1769, 0.1449], ["Ir", "4v", 0.5, 0.278, 0.3762], ["B", "2n", 0, 0.1911, 0.5], ["B", "4u", 0, 0.3147, 0.2306]], "relaxed_in": "r²SCAN", "starting_structure": "a guess, made by putting other elements into another crystal's structure, and relaxing or resizing it with learned potentials"}, "ground_state": {"method": "r²SCAN", "program": "our DFT code", "energy_above_hull_meV_per_atom": 0, "magnetic_order": "none"}, "notes_on_the_results": {"notes": ["Within 1.5 eV of the Fermi level the density of states, per eV and atom and averaged over about 0.1 eV, is highest (0.88) at the lower end of that range. Within 1.5 eV of the Fermi level it is lowest (0.15) at +0.55 eV."]}, "run_times": {"this_property": ["Our DFT code, r²SCAN single point with density of states (23 atoms, 144 k-points, 1,056-point k-mesh for the density of states): 2.4 min on 16 vCPUs (Intel Xeon)."]}}